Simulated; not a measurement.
{"material": "P4/nmm ZrSiS(001) on Pm-3m KHgF₃(100)", "family": "metals on semiconductors and insulators", "design": {"substrate": "KHgF3", "film": "ZrSiS", "fit": 1}, "method": "One abrupt interface between two stoichiometric slabs in vacuum, at 0 K, with the film strained to the substrate. Indices are on the axes of each space group's standard setting. Each crystal was relaxed beforehand in r²SCAN+rVV10 in VASP. The learned potential PET-MAD ranked its faces and endings, and with D3 chose the arrangement, and but for magnetic metals and some other magnets set the film's thinning and inner displacements and each slab's far face, which DFT holds as they are. r²SCAN+rVV10 in our DFT code (PAW, 480 eV, dipole correction) relaxed up to 6 Å on each side of the interface, and the same atoms of each slab alone, for up to three pairs of endings. The values are those of the pair with the highest work of separation less the cost of its two cuts, which is the potential's less what the bare slabs gain in DFT. Band edges are those of the unstrained bulk crystals in HSE06, plus any spin–orbit shift from r²SCAN in VASP, lined up by the atoms' potentials in each slab's middle, and followed to the interface along any field there.", "check_against_measurements": {"summary": "The barriers were compared with published measurements on 249 pairs, whatever face was measured and with a pair's two barriers related by its measured gap, and were 0.45 eV off for electrons and 0.53 for holes (root mean square), with the largest misses on wide gaps. Their differences between two substrates under one metal beat predicting none, though for electrons only narrowly without the gaps of over 5 eV, but those between two metals on one substrate didn't: they were 0.44 eV off against 0.38, though 70% of those measured at 0.2 eV or more had the right sign. The works were compared with those of 62 pairs, mostly from liquid drops on ceramics or glass and then raised by 28% (the median by which the solid metals' calculated surface energies exceed their liquids' measured surface tensions), and were 0.76 J/m² too high on average, most of all on nitrides, SiC and diamond, and their differences were worse than predicting none (1.04 against 0.54 J/m²). The dipole is unchecked. Where two metals' barriers were calculated to differ by 0.65 eV or more, the measured difference was typically a third of that, so a ranking of metals is the calculation's, and may not hold in real contacts. The 25 electron barriers that were calculated at 0.6 eV or less, with 1.5 eV or more for holes, were 0.5 eV too low on average. About a fifth of the library was added after this comparison: most of its magnets, ordered alloys and semimetals, every crystal of over 24 atoms, and those with Pr, Nd or a noble gas. Eleven electron barriers with those metals, seven of them Cr's, were then 0.77 eV off, or 0.43 without Cr on BN, which was 2.2 eV too low. Three more were stopped unfinished.", "properties": {"electron barrier": {"bar": "missed, with an error in a change of substrate of 0.63 eV, against a bar of 0.40 and 1.31 for predicting no change", "least_change_taken_as_resolved": "0.65 eV"}, "hole barrier": {"bar": "missed, with an error in a change of substrate of 0.80 eV, against a bar of 0.40 and 1.71 for predicting no change", "least_change_taken_as_resolved": "0.8 eV"}}, "failed": {"a barrier's change between two metals on one substrate": "an error of 0.44 eV, against a bar of 0.40 and 0.38 for predicting no change", "work of separation": "an error in a change of 1.04 J/m², against a bar of 0.45 and 0.54 for predicting no change"}}, "known_limit": "Against measurements of liquid metals on crystals with a gap, this method's works of separation did worse than predicting no change. They are those of ideal, clean faces, and can be many times the measured ones, above all on diamond, SiC and nitrides.", "warnings": ["Nothing tests how far the two crystals would react in time, or whether this interface could be grown. Other faces, endings or oxygen contents can give very different values."], "caution": "Some of these results are doubtful; see the notes after them.", "substrate": {"formula": "KHgF3", "space_group": "Pm-3m", "lattice_lengths_A": [4.51, 4.51, 4.51], "face": "(100)", "cells_in_the_ending": 1, "outer_planes_before_relaxing": "HgF₂, KF at 2.3 Å", "on_the_relaxed_bare_face": "each element's outermost atom lies at a depth of 0.0 Å for F, 0.3 Å for Hg and 2.5 Å for K", "hse06_gap_eV": 2.17, "r2scan_rvv10_gap_without_spin_orbit_coupling_eV": 1.03, "spin_orbit_coupling_included": true, "bare_ionisation_energy_eV": 6.48, "bare_electron_affinity_eV": 4.32}, "film": {"formula": "ZrSiS", "space_group": "P4/nmm", "lattice_lengths_A": [3.544, 3.544, 8.116], "face": "(001)", "cells_in_the_ending": 1, "outer_planes_before_relaxing": "S, Zr at 0.9 Å", "on_the_relaxed_bare_face": "each element's outermost atom lies at a depth of 0.0 Å for S, 1.0 Å for Zr and 3.1 Å for Si", "note": "The lattice lengths are the unstrained crystal's, and the bare levels the strained film's.", "bare_work_function_eV": 4.93}, "fit": "8 cells of ZrSiS(001) on 5 of KHgF₃(100), with [1-10] along [012], in 101.7 Å² and 221 atoms; the film is strained by +0.6% and +0.6% in the plane and −0.2% along its normal", "values": {"electron_barrier_eV": -0.01, "hole_barrier_eV": 2.18, "work_of_separation_J_per_m2": 1.58, "shortest_distance_across_A": 2.04, "interface_dipole_eV": 0.63}, "standard_errors": {"electron_barrier_eV": 0.2, "hole_barrier_eV": 0.2, "interface_dipole_eV": 0.2}, "definitions": {"electron_barrier_eV": "The substrate's conduction edge less the Fermi level.", "hole_barrier_eV": "The Fermi level less the substrate's valence edge.", "work_of_separation_J_per_m2": "The energy to part the interface into two relaxed slabs, with the film still strained.", "shortest_distance_across_A": "The shortest distance between an atom of the substrate and one of the film.", "interface_dipole_eV": "How far joining raises the film's levels against the substrate's, from where a common vacuum level puts them.", "standard_errors": "Rough allowances for tied endings, a field in a slab, charge in r²SCAN's bands or a semimetal's gap on the k-mesh. They aren't statistical, and leave out the method's own error."}, "search": ["the learned potential PET-MAD, with D3's dispersion, relaxed 32 placings of 2 pairs of endings, and has a work of separation of 1.48 J/m² for this one", "KHgF₃ ends, before relaxing and in one cell of its face, in HgF₂, KF at 2.3 Å", "ZrSiS ends, before relaxing and in one cell of its face, in S, Zr at 0.9 Å"], "other_endings": ["in the same DFT with KHgF₃ ending in KF, HgF₂ at 2.3 Å, which ranks 0.82 J/m² behind: electron barrier −0.21 eV, hole barrier 2.37 eV, dipole +1.04 eV and work of separation 0.76 J/m², with a bare ionisation energy of 6.27 eV for KHgF₃ and Zr–F nearest across (its joined cell's furthest atom, of F, moved 2.43 Å; less sure, for charge in r²SCAN's own bands, a negative barrier, states deep in a bare slab's gap, a rearranged joined cell, a rearranged bare slab and the start of a reaction or of mixing)"], "bonding": "shortest distance across 2.04 Å (Zr–F, the film's atom first); contacts within 1.17 times their covalent radii and 0.7 Å of both atoms' shortest: Zr–F 5.9 per nm² at 2.04–2.10 Å, S–Hg 3.9 per nm² at 2.40–2.46 Å, Zr–Hg 1.0 per nm² at 2.89 Å", "structure": {"cell_A": [[4.51, 9.02, 0.0], [-9.02, 4.51, 0.0], [0.0, 0.0, 50.4]], "symbols": "K F Hg F F K F Hg F F K F Hg F F K F Hg F F K F Hg F F K F Hg F F K F Hg F F K F Hg F F K F Hg F F K F Hg F F K F Hg F F K F Hg F F K F Hg F F K F Hg F F K F Hg F F K F Hg F F K F Hg F F K F Hg F F K F Hg F F K F Hg F F K F Hg F F K F Hg F F K F Hg F F K F Hg F F K F Hg F F S Zr Si Si Zr S S Zr Si Si Zr S S Zr Si Si Zr S S Zr Si Si Zr S S Zr Si Si Zr S S Zr Si Si Zr S S Zr Si Si Zr S S Zr Si Si Zr S S Zr Si Si Zr S S Zr Si Si Zr S S Zr Si Si Zr S S Zr Si Si Zr S S Zr Si Si Zr S S Zr Si Si Zr S S Zr Si Si Zr S S Zr Si Si Zr S", "substrate_atoms": 125, "positions_from_the_learned_potential_A": [[-4.63, 4.2, 7.48], [-2.38, 7.48, 7.12], [-2.45, 6.67, 9.19], [-4.7, 6.42, 8.87], [-2.76, 4.45, 9.72], [-4.79, 4.52, 11.52], [-1.78, 6.75, 11.36], [-2.26, 6.77, 13.59], [-4.51, 6.77, 13.59], [-2.26, 4.51, 13.59], [-4.51, 4.51, 15.84], [-2.26, 6.77, 15.84], [-2.26, 6.77, 18.1], [-4.51, 6.77, 18.1], [-2.26, 4.51, 18.1], [-4.51, 4.51, 20.36], [-2.26, 6.77, 20.36], [-2.26, 6.77, 22.61], [-4.51, 6.77, 22.61], [-2.26, 4.51, 22.61], [-4.35, 4.45, 24.51], [-2.32, 6.23, 24.99], [-2.25, 7.42, 26.81], [-4.47, 8.88, 27.77], [-3.58, 5.5, 27.78], [-4.63, 8.71, 7.48], [-2.38, 11.99, 7.12], [-2.45, 11.18, 9.19], [-4.7, 10.93, 8.87], [-2.76, 8.96, 9.72], [-4.79, 9.03, 11.52], [-1.78, 11.26, 11.36], [-2.26, 11.28, 13.59], [-4.51, 11.28, 13.59], [-2.26, 9.02, 13.59], [-4.51, 9.02, 15.84], [-2.26, 11.28, 15.84], [-2.26, 11.28, 18.1], [-4.51, 11.28, 18.1], [-2.26, 9.02, 18.1], [-4.51, 9.02, 20.36], [-2.26, 11.28, 20.36], [-2.26, 11.28, 22.61], [-4.51, 11.28, 22.61], [-2.26, 9.02, 22.61], [-4.53, 9.0, 24.17], [-2.28, 9.15, 25.42], [-2.85, 11.12, 26.69], [-4.73, 11.19, 25.42], [-1.05, 9.88, 27.82], [-4.63, 13.22, 7.48], [-6.89, 7.48, 7.12], [-6.96, 6.67, 9.19], [-0.19, 1.91, 8.87], [-7.27, 4.45, 9.72], [4.23, 9.03, 11.52], [-6.29, 6.75, 11.36], [-6.77, 6.77, 13.59], [-0.0, 2.26, 13.59], [-6.77, 4.51, 13.59], [0.0, 0.0, 15.84], [-6.77, 6.77, 15.84], [-6.77, 6.77, 18.1], [-0.0, 2.26, 18.1], [-6.77, 4.51, 18.1], [0.0, 0.0, 20.36], [-6.77, 6.77, 20.36], [-6.77, 6.77, 22.61], [-0.0, 2.26, 22.61], [-6.77, 4.51, 22.61], [-8.9, 4.54, 24.5], [-6.48, 6.03, 24.89], [-6.08, 6.93, 26.79], [0.9, 3.27, 27.81], [-6.8, 4.43, 27.79], [-0.12, 4.2, 7.48], [2.13, 7.48, 7.12], [2.06, 6.67, 9.19], [-0.19, 6.42, 8.87], [1.76, 4.45, 9.72], [-0.28, 4.52, 11.52], [2.73, 6.75, 11.36], [2.26, 6.77, 13.59], [-0.0, 6.77, 13.59], [2.26, 4.51, 13.59], [-0.0, 4.51, 15.84], [2.26, 6.77, 15.84], [2.26, 6.77, 18.1], [-0.0, 6.77, 18.1], [2.26, 4.51, 18.1], [-0.0, 4.51, 20.36], [2.26, 6.77, 20.36], [2.26, 6.77, 22.61], [-0.0, 6.77, 22.61], [2.26, 4.51, 22.61], [-0.08, 4.59, 24.61], [1.3, 6.76, 24.84], [2.42, 6.54, 26.73], [-0.06, 6.63, 27.78], [-6.6, 8.78, 25.65], [-0.12, 8.71, 7.48], [-2.38, 2.97, 7.12], [-2.45, 2.16, 9.19], [-0.19, 10.93, 8.87], [1.76, 8.96, 9.72], [-0.28, 9.03, 11.52], [-1.78, 2.24, 11.36], [-2.26, 2.26, 13.59], [-0.0, 11.28, 13.59], [2.26, 9.02, 13.59], [-0.0, 9.02, 15.84], [-2.26, 2.26, 15.84], [-2.26, 2.26, 18.1], [-0.0, 11.28, 18.1], [2.26, 9.02, 18.1], [-0.0, 9.02, 20.36], [-2.26, 2.26, 20.36], [-2.26, 2.26, 22.61], [-0.0, 11.28, 22.61], [2.26, 9.02, 22.61], [0.28, 9.15, 24.65], [-2.31, 2.6, 24.92], [-2.26, 2.07, 27.14], [-1.85, 11.88, 24.92], [2.58, 8.83, 26.2], [3.33, 7.76, 43.28], [-0.05, 0.99, 42.34], [2.76, 9.45, 40.18], [-4.0, 12.83, 40.18], [3.33, 7.75, 38.03], [-0.05, 0.99, 37.15], [3.33, 7.75, 35.17], [-0.05, 0.99, 34.3], [2.77, 9.45, 32.18], [-3.98, 12.84, 32.14], [3.33, 7.81, 30.03], [-0.13, 0.94, 29.09], [1.07, 3.25, 43.28], [2.2, 5.5, 42.34], [0.51, 4.94, 40.18], [-6.26, 8.32, 40.18], [1.08, 3.24, 38.03], [2.2, 5.5, 37.15], [1.08, 3.24, 35.17], [2.2, 5.5, 34.3], [0.51, 4.94, 32.11], [-6.26, 8.33, 32.1], [0.97, 3.24, 29.86], [2.27, 5.61, 29.03], [-4.56, 8.89, 43.28], [-3.44, 11.14, 42.34], [-5.13, 10.57, 40.18], [-2.87, 9.45, 40.18], [-4.56, 8.88, 38.03], [-3.43, 11.14, 37.15], [-4.56, 8.88, 35.17], [-3.43, 11.14, 34.3], [-5.12, 10.57, 32.13], [-2.86, 9.45, 32.11], [-4.55, 8.92, 29.87], [-3.45, 11.17, 29.07], [-1.18, 10.01, 43.28], [-4.56, 3.25, 42.34], [-1.75, 11.7, 40.18], [0.51, 10.58, 40.18], [-1.18, 10.01, 38.03], [-4.56, 3.25, 37.15], [-1.18, 10.01, 35.17], [-4.56, 3.25, 34.3], [-1.74, 11.7, 32.12], [0.51, 10.57, 32.16], [-1.09, 10.01, 29.89], [-4.54, 3.2, 29.09], [-6.82, 4.38, 43.28], [-5.69, 6.63, 42.34], [-7.38, 6.06, 40.18], [-5.13, 4.94, 40.18], [-6.82, 4.37, 38.03], [-5.69, 6.63, 37.15], [-6.82, 4.37, 35.17], [-5.69, 6.63, 34.3], [-7.39, 6.07, 32.12], [-5.13, 4.94, 32.12], [-6.82, 4.38, 29.86], [-5.73, 6.69, 29.14], [-3.44, 5.5, 43.28], [-2.31, 7.76, 42.34], [-4.0, 7.19, 40.18], [-1.75, 6.07, 40.18], [-3.43, 5.5, 38.03], [-2.31, 7.76, 37.15], [-3.43, 5.5, 35.17], [-2.31, 7.76, 34.3], [-4.0, 7.19, 32.11], [-1.75, 6.06, 32.12], [-3.45, 5.43, 29.86], [-2.3, 7.73, 29.18], [-0.05, 6.63, 43.28], [1.07, 8.89, 42.34], [-0.62, 8.32, 40.18], [1.64, 7.19, 40.18], [-0.05, 6.63, 38.03], [1.08, 8.88, 37.15], [-0.05, 6.63, 35.17], [1.08, 8.88, 34.3], [-0.61, 8.31, 32.12], [1.64, 7.19, 32.15], [-0.03, 6.62, 29.88], [1.18, 8.87, 29.13], [-2.31, 2.12, 43.28], [-1.18, 4.38, 42.34], [-2.87, 3.81, 40.18], [-0.62, 2.68, 40.18], [-2.31, 2.12, 38.03], [-1.18, 4.37, 37.15], [-2.31, 2.12, 35.17], [-1.18, 4.37, 34.3], [-2.88, 3.82, 32.15], [-0.62, 2.68, 32.15], [-2.31, 2.11, 30.0], [-1.25, 4.36, 29.11]], "relaxed_positions_A": [[-4.63, 4.2, 7.48], [-2.38, 7.48, 7.12], [-2.45, 6.67, 9.19], [-4.7, 6.42, 8.87], [-2.76, 4.45, 9.72], [-4.79, 4.52, 11.52], [-1.78, 6.75, 11.36], [-2.26, 6.77, 13.59], [-4.51, 6.77, 13.59], [-2.26, 4.51, 13.59], [-4.51, 4.51, 15.84], [-2.26, 6.77, 15.84], [-2.26, 6.77, 18.1], [-4.51, 6.77, 18.1], [-2.26, 4.51, 18.1], [-4.51, 4.51, 20.36], [-2.26, 6.77, 20.36], [-2.26, 6.77, 22.61], [-4.51, 6.77, 22.61], [-2.26, 4.51, 22.61], [-4.36, 4.42, 24.53], [-2.35, 6.29, 24.97], [-2.25, 7.46, 26.81], [-4.48, 8.89, 27.78], [-3.56, 5.54, 27.78], [-4.63, 8.71, 7.48], [-2.38, 11.99, 7.12], [-2.45, 11.18, 9.19], [-4.7, 10.93, 8.87], [-2.76, 8.96, 9.72], [-4.79, 9.03, 11.52], [-1.78, 11.26, 11.36], [-2.26, 11.28, 13.59], [-4.51, 11.28, 13.59], [-2.26, 9.02, 13.59], [-4.51, 9.02, 15.84], [-2.26, 11.28, 15.84], [-2.26, 11.28, 18.1], [-4.51, 11.28, 18.1], [-2.26, 9.02, 18.1], [-4.51, 9.02, 20.36], [-2.26, 11.28, 20.36], [-2.26, 11.28, 22.61], [-4.51, 11.28, 22.61], [-2.26, 9.02, 22.61], [-4.52, 8.98, 24.16], [-2.26, 9.17, 25.39], [-2.84, 11.12, 26.7], [-4.72, 11.15, 25.41], [-1.06, 9.89, 27.82], [-4.63, 13.22, 7.48], [-6.89, 7.48, 7.12], [-6.96, 6.67, 9.19], [-0.19, 1.91, 8.87], [-7.27, 4.45, 9.72], [4.23, 9.03, 11.52], [-6.29, 6.75, 11.36], [-6.77, 6.77, 13.59], [0.0, 2.26, 13.59], [-6.77, 4.51, 13.59], [0.0, 0.0, 15.84], [-6.77, 6.77, 15.84], [-6.77, 6.77, 18.1], [0.0, 2.26, 18.1], [-6.77, 4.51, 18.1], [0.0, 0.0, 20.36], [-6.77, 6.77, 20.36], [-6.77, 6.77, 22.61], [0.0, 2.26, 22.61], [-6.77, 4.51, 22.61], [-8.9, 4.53, 24.52], [-6.47, 6.04, 24.87], [-6.07, 6.9, 26.79], [0.94, 3.29, 27.82], [-6.81, 4.45, 27.79], [-0.12, 4.2, 7.48], [2.13, 7.48, 7.12], [2.06, 6.67, 9.19], [-0.19, 6.42, 8.87], [1.76, 4.45, 9.72], [-0.28, 4.52, 11.52], [2.73, 6.75, 11.36], [2.26, 6.77, 13.59], [0.0, 6.77, 13.59], [2.26, 4.51, 13.59], [0.0, 4.51, 15.84], [2.26, 6.77, 15.84], [2.26, 6.77, 18.1], [0.0, 6.77, 18.1], [2.26, 4.51, 18.1], [0.0, 4.51, 20.36], [2.26, 6.77, 20.36], [2.26, 6.77, 22.61], [0.0, 6.77, 22.61], [2.26, 4.51, 22.61], [-0.1, 4.54, 24.62], [1.34, 6.68, 24.8], [2.41, 6.47, 26.72], [-0.06, 6.68, 27.78], [-6.61, 8.71, 25.6], [-0.12, 8.71, 7.48], [-2.38, 2.97, 7.12], [-2.45, 2.16, 9.19], [-0.19, 10.93, 8.87], [1.76, 8.96, 9.72], [-0.28, 9.03, 11.52], [-1.78, 2.24, 11.36], [-2.26, 2.26, 13.59], [0.0, 11.28, 13.59], [2.26, 9.02, 13.59], [0.0, 9.02, 15.84], [-2.26, 2.26, 15.84], [-2.26, 2.26, 18.1], [0.0, 11.28, 18.1], [2.26, 9.02, 18.1], [0.0, 9.02, 20.36], [-2.26, 2.26, 20.36], [-2.26, 2.26, 22.61], [0.0, 11.28, 22.61], [2.26, 9.02, 22.61], [0.33, 9.11, 24.67], [-2.31, 2.58, 24.84], [-2.27, 2.06, 27.09], [-1.93, 11.91, 24.89], [2.57, 8.7, 26.15], [3.33, 7.78, 43.33], [-0.05, 1.01, 42.39], [2.77, 9.47, 40.23], [-4.0, 12.85, 40.24], [3.33, 7.78, 38.08], [-0.05, 1.01, 37.2], [3.33, 7.78, 35.22], [-0.05, 1.01, 34.35], [2.77, 9.47, 32.2], [-3.98, 12.86, 32.17], [3.33, 7.84, 30.02], [-0.13, 0.95, 29.1], [1.08, 3.27, 43.33], [2.2, 5.52, 42.39], [0.51, 4.96, 40.23], [-6.25, 8.34, 40.24], [1.08, 3.26, 38.08], [2.21, 5.52, 37.2], [1.08, 3.27, 35.22], [2.21, 5.52, 34.35], [0.52, 4.96, 32.13], [-6.26, 8.35, 32.12], [0.98, 3.26, 29.85], [2.27, 5.64, 29.04], [-4.56, 8.91, 43.33], [-3.43, 11.16, 42.39], [-5.13, 10.59, 40.23], [-2.87, 9.47, 40.24], [-4.56, 8.9, 38.08], [-3.43, 11.16, 37.2], [-4.56, 8.9, 35.22], [-3.43, 11.16, 34.35], [-5.11, 10.59, 32.15], [-2.86, 9.47, 32.13], [-4.55, 8.92, 29.86], [-3.45, 11.19, 29.08], [-1.18, 10.03, 43.33], [-4.56, 3.27, 42.39], [-1.74, 11.72, 40.23], [0.51, 10.6, 40.24], [-1.18, 10.03, 38.08], [-4.56, 3.27, 37.2], [-1.18, 10.03, 35.22], [-4.56, 3.27, 34.35], [-1.74, 11.72, 32.14], [0.51, 10.59, 32.17], [-1.09, 10.02, 29.88], [-4.55, 3.23, 29.1], [-6.82, 4.4, 43.33], [-5.69, 6.65, 42.39], [-7.38, 6.08, 40.23], [-5.12, 4.96, 40.24], [-6.81, 4.39, 38.08], [-5.69, 6.65, 37.2], [-6.81, 4.39, 35.22], [-5.69, 6.65, 34.35], [-7.38, 6.09, 32.13], [-5.13, 4.96, 32.14], [-6.81, 4.4, 29.86], [-5.73, 6.69, 29.15], [-3.43, 5.52, 43.33], [-2.31, 7.78, 42.39], [-4.0, 7.21, 40.23], [-1.74, 6.09, 40.24], [-3.43, 5.52, 38.08], [-2.3, 7.78, 37.2], [-3.43, 5.52, 35.22], [-2.3, 7.78, 34.35], [-4.0, 7.21, 32.14], [-1.74, 6.08, 32.14], [-3.45, 5.46, 29.86], [-2.3, 7.75, 29.2], [-0.05, 6.65, 43.33], [1.08, 8.91, 42.39], [-0.62, 8.34, 40.23], [1.64, 7.21, 40.24], [-0.05, 6.65, 38.08], [1.08, 8.9, 37.2], [-0.05, 6.65, 35.22], [1.08, 8.9, 34.35], [-0.61, 8.33, 32.15], [1.64, 7.21, 32.17], [-0.04, 6.64, 29.88], [1.19, 8.89, 29.14], [-2.31, 2.14, 43.33], [-1.18, 4.4, 42.39], [-2.87, 3.83, 40.23], [-0.61, 2.7, 40.24], [-2.3, 2.14, 38.08], [-1.18, 4.39, 37.2], [-2.3, 2.14, 35.22], [-1.18, 4.39, 34.35], [-2.88, 3.84, 32.17], [-0.61, 2.71, 32.17], [-2.31, 2.14, 29.98], [-1.24, 4.38, 29.11]], "largest_force_eV_per_A": 0.017}, "notes_on_the_results": {"warnings": ["The Fermi level has reached r²SCAN's own conduction band, whose carriers hold it back, so the barriers are less sure. The edges are read just behind the relaxed atoms.", "A negative barrier's size isn't reliable, since the edges were corrected after the charge had settled, and the k-mesh misses the band's extremum. It means that there is little or no barrier, and that the other is about the gap.", "ZrSiS has few states at its Fermi level, which its faces, strain or doping can therefore move, and it's calculated without spin–orbit coupling.", "The joined cell has rearranged, moving an atom of F in KHgF₃ by 3.0 Å, and another search could end elsewhere.", "The crystals have begun to react or mix, and the values include that. These atoms have lost at least half of their shortest bonds to their own crystal, and are bonded to the other: 2 F of KHgF₃ (from Hg to Zr) and 1 Hg of KHgF₃ (from F to Zr).", "In the joined cell, through much of the slab of KHgF₃, some distances between neighbours have changed by about 0.6 Å beyond any strain, so it may no longer have the structure that is named."]}, "run_times": ["structure search with the learned potential PET-MAD and D3 (221 atoms): 780 s on 16 vCPUs (AMD EPYC).", "r²SCAN+rVV10 potentials and edges of a bulk crystal in our DFT code (5 atoms): 4 s on 16 vCPUs (AMD EPYC).", "HSE06 band edges of a bulk crystal in our DFT code (5 atoms): 11 s on 16 vCPUs (Intel Xeon).", "r²SCAN+rVV10 relaxation of a slab in our DFT code, 5 runs (96 to 221 atoms): 96 to 1,020 s each on 16 vCPUs (Intel Xeon).", "r²SCAN+rVV10 single point of a slab in our DFT code, 2 runs (221 atoms): 397 to 431 s each on 60 vCPUs (AMD EPYC, Intel Xeon).", "r²SCAN+rVV10 single point of a slab in our DFT code, 3 runs (96 to 125 atoms): 120 to 259 s each on 16 vCPUs (Intel Xeon)."]}